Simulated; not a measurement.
{"material": "C2/m TaAs₂(100) on R-3m SrUO₄(01-12)", "family": "metals on semiconductors and insulators", "design": {"substrate": "SrUO4", "film": "TaAs2", "fit": 1}, "method": "One abrupt interface between two stoichiometric slabs in vacuum, at 0 K, with the film strained to the substrate. Indices are on the axes of each space group's standard setting. Each crystal was relaxed beforehand in r²SCAN+rVV10 in VASP. The learned potential PET-MAD ranked its faces and endings, and with D3 chose the arrangement, and but for magnetic metals and some other magnets set the film's thinning and inner displacements and each slab's far face, which DFT holds as they are. r²SCAN+rVV10 in our DFT code (PAW, 480 eV, dipole correction) relaxed up to 6 Å on each side of the interface, and the same atoms of each slab alone, for up to three pairs of endings. The values are those of the pair with the highest work of separation less the cost of its two cuts, which is the potential's less what the bare slabs gain in DFT. Band edges are those of the unstrained bulk crystals in HSE06, plus any spin–orbit shift from r²SCAN in VASP, lined up by the atoms' potentials in each slab's middle, and followed to the interface along any field there.", "check_against_measurements": {"summary": "The barriers were compared with published measurements on 249 pairs, whatever face was measured and with a pair's two barriers related by its measured gap, and were 0.45 eV off for electrons and 0.53 for holes (root mean square), with the largest misses on wide gaps. Their differences between two substrates under one metal beat predicting none, though for electrons only narrowly without the gaps of over 5 eV, but those between two metals on one substrate didn't: they were 0.44 eV off against 0.38, though 70% of those measured at 0.2 eV or more had the right sign. The works were compared with those of 62 pairs, mostly from liquid drops on ceramics or glass and then raised by 28% (the median by which the solid metals' calculated surface energies exceed their liquids' measured surface tensions), and were 0.76 J/m² too high on average, most of all on nitrides, SiC and diamond, and their differences were worse than predicting none (1.04 against 0.54 J/m²). The dipole is unchecked. Where two metals' barriers were calculated to differ by 0.65 eV or more, the measured difference was typically a third of that, so a ranking of metals is the calculation's, and may not hold in real contacts. The 25 electron barriers that were calculated at 0.6 eV or less, with 1.5 eV or more for holes, were 0.5 eV too low on average. About a fifth of the library was added after this comparison: most of its magnets, ordered alloys and semimetals, every crystal of over 24 atoms, and those with Pr, Nd or a noble gas. Eleven electron barriers with those metals, seven of them Cr's, were then 0.77 eV off, or 0.43 without Cr on BN, which was 2.2 eV too low. Three more were stopped unfinished.", "properties": {"electron barrier": {"bar": "missed, with an error in a change of substrate of 0.63 eV, against a bar of 0.40 and 1.31 for predicting no change", "least_change_taken_as_resolved": "0.65 eV"}, "hole barrier": {"bar": "missed, with an error in a change of substrate of 0.80 eV, against a bar of 0.40 and 1.71 for predicting no change", "least_change_taken_as_resolved": "0.8 eV"}}, "failed": {"a barrier's change between two metals on one substrate": "an error of 0.44 eV, against a bar of 0.40 and 0.38 for predicting no change", "work of separation": "an error in a change of 1.04 J/m², against a bar of 0.45 and 0.54 for predicting no change"}}, "known_limit": "Against measurements of liquid metals on crystals with a gap, this method's works of separation did worse than predicting no change. They are those of ideal, clean faces, and can be many times the measured ones, above all on diamond, SiC and nitrides.", "warnings": ["Nothing tests how far the two crystals would react in time, or whether this interface could be grown. Other faces, endings or oxygen contents can give very different values."], "caution": "Some of these results are doubtful; see the notes after them.", "substrate": {"formula": "SrUO4", "space_group": "R-3m", "lattice_lengths_A": [3.905, 3.905, 18.553], "face": "(01-12)", "cells_in_the_ending": 1, "outer_planes_before_relaxing": "O₂, SrU at 0.9 Å, O₂ at 1.7 Å", "on_the_relaxed_bare_face": "each element's outermost atom lies at a depth of 0.0 Å for O, 0.8 Å for Sr and 1.0 Å for U", "hse06_gap_eV": 3.36, "r2scan_rvv10_gap_without_spin_orbit_coupling_eV": 2.35, "spin_orbit_coupling_included": true, "bare_ionisation_energy_eV": 6.97, "bare_electron_affinity_eV": 3.61}, "film": {"formula": "TaAs2", "space_group": "C2/m", "lattice_lengths_A": [9.348, 3.406, 7.78], "face": "(100)", "cells_in_the_ending": 1, "outer_planes_before_relaxing": "As, TaAs at 0.4 Å, TaAs at 2.1 Å, As at 2.5 Å", "on_the_relaxed_bare_face": "each element's outermost atom lies at a depth of 0.0 Å for As and 0.7 Å for Ta", "note": "The lattice lengths are the unstrained crystal's, and the bare levels the strained film's.", "bare_work_function_eV": 4.89}, "fit": "2 cells of TaAs₂(100) on 2 of SrUO₄(01-12), with [010] along [01-1-1], in 51.4 Å² and 108 atoms; the film is strained by +0.4% and −3.4% in the plane and +1.2% along its normal", "values": {"electron_barrier_eV": 0.53, "hole_barrier_eV": 2.83, "work_of_separation_J_per_m2": 1.34, "shortest_distance_across_A": 1.87, "interface_dipole_eV": 0.76}, "standard_errors": {}, "definitions": {"electron_barrier_eV": "The substrate's conduction edge less the Fermi level.", "hole_barrier_eV": "The Fermi level less the substrate's valence edge.", "work_of_separation_J_per_m2": "The energy to part the interface into two relaxed slabs, with the film still strained.", "shortest_distance_across_A": "The shortest distance between an atom of the substrate and one of the film.", "interface_dipole_eV": "How far joining raises the film's levels against the substrate's, from where a common vacuum level puts them."}, "search": ["the learned potential PET-MAD, with D3's dispersion, relaxed 32 placings, and has a work of separation of 1.80 J/m² for this one", "SrUO₄ ends, before relaxing and in one cell of its face, in O₂, SrU at 0.9 Å, O₂ at 1.7 Å", "TaAs₂ ends, before relaxing and in one cell of its face, in As, TaAs at 0.4 Å, TaAs at 2.1 Å, As at 2.5 Å"], "other_endings": [], "bonding": "shortest distance across 1.87 Å (Ta–O, the film's atom first); contacts within 1.17 times their covalent radii and 0.7 Å of both atoms' shortest: Ta–O 3.9 per nm² at 1.87–1.92 Å, As–Sr 5.8 per nm² at 3.16–3.54 Å, As–U 1.9 per nm² at 3.22 Å", "structure": {"cell_A": [[0.0, 6.583, 0.0], [-7.809, 0.0, 0.0], [0.0, 0.0, 44.8]], "symbols": "O O Sr U O O O O Sr U O O O O Sr U O O O O Sr U O O O O Sr U O O O O Sr U O O O O Sr U O O O O Sr U O O O O Sr U O O O O Sr U O O O O Sr U O O O O Sr U O O As As Ta Ta As As As As Ta Ta As As As As Ta Ta As As As As Ta Ta As As As As Ta Ta As As As As Ta Ta As As", "substrate_atoms": 72, "positions_from_the_learned_potential_A": [[-1.6, 3.19, 7.11], [-0.0, 5.77, 7.3], [-1.89, 0.68, 7.97], [-3.91, 4.0, 8.11], [-3.76, 2.13, 8.76], [-2.04, 4.87, 8.95], [-0.07, 4.34, 10.39], [-1.95, 0.45, 10.52], [-3.92, 1.91, 11.25], [-1.99, 5.21, 11.26], [-2.0, 3.36, 11.94], [-3.9, 6.09, 12.14], [-1.95, 5.55, 13.54], [-0.0, 1.67, 13.75], [-1.95, 3.11, 14.43], [-3.9, 6.4, 14.43], [-3.9, 4.55, 15.1], [-1.95, 0.66, 15.32], [-3.9, 0.13, 16.71], [-1.95, 2.83, 16.93], [-3.9, 4.27, 17.61], [-1.95, 0.98, 17.61], [-1.95, 5.7, 18.28], [-3.9, 1.82, 18.5], [-1.94, 1.28, 19.95], [-7.74, 4.04, 20.08], [-1.93, 5.47, 20.76], [-3.87, 2.09, 20.78], [-3.92, 0.26, 21.49], [-1.82, 3.05, 21.69], [-3.7, 2.3, 23.15], [-2.03, 5.36, 23.16], [-3.88, 0.03, 24.25], [-2.08, 3.49, 23.91], [-1.71, 1.64, 25.42], [-3.86, 4.13, 24.8], [-5.51, 3.19, 7.11], [-3.91, 5.77, 7.3], [-5.79, 0.68, 7.97], [-0.01, 4.0, 8.11], [-7.67, 2.13, 8.76], [-5.94, 4.87, 8.95], [-3.98, 4.34, 10.39], [-5.86, 0.45, 10.52], [-0.02, 1.91, 11.25], [-5.89, 5.21, 11.26], [-5.9, 3.36, 11.94], [0.0, 6.09, 12.14], [-5.86, 5.55, 13.54], [-3.9, 1.67, 13.75], [-5.86, 3.11, 14.43], [0.0, 6.4, 14.43], [-7.81, 4.55, 15.1], [-5.86, 0.66, 15.32], [0.0, 0.13, 16.71], [-5.86, 2.83, 16.93], [0.0, 4.27, 17.61], [-5.86, 0.98, 17.61], [-5.86, 5.7, 18.28], [0.0, 1.82, 18.5], [-5.87, 1.31, 19.97], [-3.92, 3.96, 20.18], [-5.86, 5.48, 20.86], [-7.8, 2.18, 20.72], [-7.8, 0.43, 21.65], [-5.88, 2.99, 21.84], [-0.11, 2.91, 23.62], [-5.97, 5.17, 23.53], [-0.1, 0.15, 24.12], [-5.75, 3.28, 23.96], [-5.83, 1.45, 24.49], [-1.29, 4.89, 25.54], [-2.54, 1.72, 37.69], [-5.81, 0.07, 37.41], [-0.66, 0.07, 37.08], [-4.52, 5.01, 35.74], [-7.17, 1.72, 35.54], [-2.44, 0.08, 35.16], [-4.99, 0.07, 33.65], [-0.24, 1.72, 33.23], [-2.91, 1.72, 33.1], [-6.8, 0.08, 31.61], [-1.65, 0.07, 31.45], [-4.71, 1.73, 31.12], [-7.27, 1.73, 29.51], [-2.51, 0.11, 29.02], [-5.17, 0.09, 29.09], [-1.2, 4.98, 27.4], [-4.07, 1.71, 27.35], [-7.05, 0.09, 27.19], [-2.54, 5.01, 37.69], [-5.81, 3.36, 37.41], [-0.66, 3.36, 37.08], [-4.52, 1.72, 35.74], [-7.17, 5.01, 35.54], [-2.44, 3.37, 35.16], [-4.99, 3.37, 33.65], [-0.24, 5.01, 33.23], [-2.91, 5.01, 33.1], [-6.8, 3.37, 31.61], [-1.65, 3.36, 31.44], [-4.71, 5.01, 31.12], [-7.25, 5.0, 29.53], [-2.49, 3.33, 29.04], [-5.16, 3.36, 29.05], [-1.27, 1.72, 27.28], [-3.91, 5.04, 27.47], [-6.95, 3.34, 27.02]], "relaxed_positions_A": [[-1.6, 3.19, 7.11], [-0.0, 5.77, 7.3], [-1.89, 0.68, 7.97], [-3.91, 4.0, 8.11], [-3.76, 2.13, 8.76], [-2.04, 4.87, 8.95], [-0.07, 4.34, 10.39], [-1.95, 0.45, 10.52], [-3.92, 1.91, 11.25], [-1.99, 5.21, 11.26], [-2.0, 3.36, 11.94], [-3.9, 6.09, 12.14], [-1.95, 5.55, 13.54], [0.0, 1.67, 13.75], [-1.95, 3.11, 14.43], [-3.9, 6.4, 14.43], [-3.9, 4.55, 15.1], [-1.95, 0.66, 15.32], [-3.9, 0.13, 16.71], [-1.95, 2.83, 16.93], [-3.9, 4.27, 17.61], [-1.95, 0.98, 17.61], [-1.95, 5.7, 18.28], [-3.9, 1.82, 18.5], [-1.94, 1.28, 19.91], [-7.76, 4.02, 20.09], [-1.94, 5.46, 20.77], [-3.88, 2.1, 20.78], [-3.92, 0.27, 21.47], [-1.9, 3.03, 21.67], [-3.75, 2.27, 23.15], [-2.0, 5.34, 23.18], [-3.9, -0.03, 24.25], [-2.08, 3.44, 23.91], [-1.68, 1.66, 25.42], [-3.86, 4.12, 24.77], [-5.51, 3.19, 7.11], [-3.91, 5.77, 7.3], [-5.79, 0.68, 7.97], [-0.01, 4.0, 8.11], [-7.67, 2.13, 8.76], [-5.94, 4.87, 8.95], [-3.98, 4.34, 10.39], [-5.86, 0.45, 10.52], [-0.02, 1.91, 11.25], [-5.89, 5.21, 11.26], [-5.9, 3.36, 11.94], [0.0, 6.09, 12.14], [-5.86, 5.55, 13.54], [-3.9, 1.67, 13.75], [-5.86, 3.11, 14.43], [0.0, 6.4, 14.43], [-7.81, 4.55, 15.1], [-5.86, 0.66, 15.32], [0.0, 0.13, 16.71], [-5.86, 2.83, 16.93], [0.0, 4.27, 17.61], [-5.86, 0.98, 17.61], [-5.86, 5.7, 18.28], [0.0, 1.82, 18.5], [-5.87, 1.3, 19.92], [-3.91, 3.97, 20.14], [-5.86, 5.47, 20.86], [-7.81, 2.17, 20.76], [-7.8, 0.41, 21.62], [-5.84, 2.99, 21.77], [-0.09, 2.81, 23.46], [-5.99, 5.13, 23.48], [-0.1, 0.1, 24.13], [-5.75, 3.22, 23.92], [-5.85, 1.4, 24.46], [-1.32, 4.76, 25.57], [-2.53, 1.72, 37.72], [-5.8, 0.08, 37.44], [-0.65, 0.08, 37.11], [-4.51, 5.02, 35.77], [-7.16, 1.72, 35.58], [-2.43, 0.08, 35.19], [-4.98, 0.08, 33.68], [-0.23, 1.73, 33.26], [-2.9, 1.73, 33.13], [-6.81, 0.08, 31.62], [-1.66, 0.08, 31.46], [-4.72, 1.73, 31.14], [-7.24, 1.74, 29.5], [-2.53, 0.15, 29.02], [-5.17, 0.1, 29.11], [-1.17, 5.01, 27.42], [-4.1, 1.74, 27.31], [-7.0, 0.08, 27.15], [-2.53, 5.01, 37.72], [-5.8, 3.37, 37.44], [-0.65, 3.37, 37.11], [-4.51, 1.73, 35.77], [-7.16, 5.01, 35.58], [-2.43, 3.37, 35.19], [-4.98, 3.37, 33.68], [-0.23, 5.02, 33.26], [-2.9, 5.02, 33.13], [-6.8, 3.37, 31.63], [-1.64, 3.37, 31.46], [-4.71, 5.02, 31.14], [-7.23, 5.0, 29.53], [-2.49, 3.32, 29.04], [-5.16, 3.37, 29.06], [-1.23, 1.71, 27.28], [-3.92, 5.06, 27.45], [-6.85, 3.35, 26.94]], "largest_force_eV_per_A": 0.044}, "notes_on_the_results": {"warnings": ["TaAs₂ has few states at its Fermi level, which its faces, strain or doping can therefore move, and it's calculated without spin–orbit coupling.", "The joined cell has rearranged, moving an atom of O in SrUO₄ by 1.6 Å, and another search could end elsewhere."]}, "run_times": ["structure search with the learned potential PET-MAD and D3 (108 atoms): 186 s on 16 vCPUs (Intel Xeon).", "r²SCAN+rVV10 potentials and edges of a bulk crystal in our DFT code (6 atoms): 7 s on 16 vCPUs (Intel Xeon).", "HSE06 band edges of a bulk crystal in our DFT code (6 atoms): 26 s on 16 vCPUs (AMD EPYC).", "r²SCAN+rVV10 relaxation of a slab in our DFT code, 2 runs (72 to 108 atoms): 1,193 to 1,218 s each on 16 vCPUs (AMD EPYC, Intel Xeon).", "r²SCAN+rVV10 single point of a slab in our DFT code (108 atoms): 2,055 s on 60 vCPUs (AMD EPYC).", "r²SCAN+rVV10 single point of a slab in our DFT code (72 atoms): 1,193 s on 16 vCPUs (AMD EPYC).", "r²SCAN+rVV10 relaxation of a slab in our DFT code (36 atoms): 69 s on 16 vCPUs (AMD EPYC).", "r²SCAN+rVV10 single point of a slab in our DFT code (36 atoms): 72 s on 16 vCPUs (AMD EPYC)."]}